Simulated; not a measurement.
{"formula": "ScHf3Ge4", "space_group": "Pm", "property": "Bader charges", "method": {"name": "r²SCAN, with Bader's analysis of the density", "program": "our DFT code", "known_error": "In our tests on over 100 crystals, our DFT code's and VASP's mean charges of an element differed by 0.01 e in the median, and by about 0.3 e at most, in perchlorates, where our DFT code's match a calculation with all the electrons."}, "notes": ["A Bader charge is not an oxidation state: in a salt it's usually smaller, and in an alloy it also counts how the atoms share the space.", "Our own script averages the atoms' charges, and gives any maximum of the density on a bond between two like atoms of a non-metal or metalloid to those atoms.", "Electrons between the atoms, as in an electride, count as an atom's unless the density has a maximum there.", "The values leave out spin–orbit coupling."], "values": {"mean_charges_e": {"Sc": 1.47, "Hf": 1.39, "Ge": -1.41}, "mean_basin_volumes_Å3": {"Sc": 11.3, "Hf": 15.5, "Ge": 22.2}}, "structure": {"cell": {"a": 5.353, "b": 3.883, "c": 7.059, "beta": 90.31}, "sites": [["Sc", "1a", 0, 0, 0], ["Hf", "1a", 0.2341, 0, 0.5018], ["Hf", "1b", 0.4956, 0.5, 0.1447], ["Hf", "1b", 0.7307, 0.5, 0.6404], ["Ge", "1a", 0.5259, 0, 0.8696], ["Ge", "1a", 0.7082, 0, 0.3704], ["Ge", "1b", 0.0197, 0.5, 0.2732], ["Ge", "1b", 0.2069, 0.5, 0.7752]], "relaxed_in": "r²SCAN", "starting_structure": "a guess, made by putting other elements into another crystal's structure, and relaxing or resizing it with learned potentials"}, "ground_state": {"method": "r²SCAN", "program": "our DFT code", "energy_above_hull_meV_per_atom": 9, "magnetic_order": "none"}, "run_times": {"this_property": ["Our DFT code, r²SCAN single point with Bader charges (8 atoms, 630 k-points): 34 s on 16 vCPUs (AMD EPYC)."]}}